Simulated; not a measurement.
{"title": "P dissolved in Ti₂AlC, between its sites and at its vacancies", "series": ["Light impurities in Ti₂AlC, at Al vacancies", "Light impurities in Ti₂AlC, at C vacancies", "Light impurities in Ti₂AlC, at Ti vacancies", "Light impurities in Ti₂AlC, between the sites", "P in conducting carbides, at vacancies", "P in conducting carbides, between the sites"], "method": "Plane-wave PAW DFT in VASP 6.6.1, in a neutral periodic cell of the ideal crystal, of fixed size, with no spin–orbit coupling. The supercells have no spin, though PBEsol tested the guest's main structures for a moment. The learned potentials PET-OMat-S 1.0 and PET-MAD-S 1.6 proposed structures and shaped the optimiser's steps, and give none of the values. r²SCAN relaxed them with quicker settings: a coarse 2×2×2 k-mesh, a smearing of 0.2 eV, a cutoff of 400 eV, and softer PAW datasets, some with fewer semicore shells. Those also gave the guest's force constants, by central differences with the host held still. Its final energies are single points at 500 eV, with the recommended or harder datasets, on a 5×5×4 mesh in the coarse mesh's density (Harris's energy), extrapolated from a smearing of 0.1 eV to none. For those each structure was given any symmetry that it had within 0.1 Å, and stretched to those datasets' lattice, which was relaxed at 800 eV. r²SCAN+rVV10, PBEsol and RPBE gave single points at those structures on the coarse mesh, stretched to each one's own lattice (for r²SCAN+rVV10 only to first order, by the pressure), and take r²SCAN's correction for the mesh and its force constants. Each relaxed its own gases and elements.", "search": "Each potential relaxed the guest from starts all over the crystal and within 2.8 Å of each vacancy, and shook the lowest forms. Forms with a neighbour of another element in the vacancy, and the guest at that neighbour's site, were also sought. r²SCAN screened the unlike low ones by single points, and relaxed the likeliest. A lower form can be missed, and the guest meets no other defect or guest. Twenty random cases were searched again, harder and from another seed but with the same potentials. They gave no lower interstitial, and one trap that was 0.04 eV lower. ", "definitions": "A solution energy is that of putting one guest atom in the crystal, in the lowest form found, and is positive where that costs energy. It's static unless it has the zero-point energies, of the guest and the gas alone. At a vacancy the guest may take the empty site or lie beside it, and the removed atom joins its own pure element (face-centred cubic Al; diamond; hexagonal close-packed Ti), so those energies are lower in a crystal that is poor in that element, and the sites are not for one equilibrium. A binding energy is that gained when an interstitial guest meets a vacancy that is already there. A solubility is the guests per host atom in equilibrium with 1 bar of each named gas, for an ideal gas and guests that don't meet. Above about −2 it only says how far the guest's activity must fall for the solution to be dilute, and any compound that the guest forms with the host would cap it. Values at a temperature count the guest's own harmonic vibrations and its equivalent places, but not the host's vibrations, expansion, melting or changes of phase, which can be worth a decade or two. A relaxation volume is the defect's swelling of the crystal at a fixed shape: the rise in the cell's pressure times its volume, over the bulk modulus for an even scaling of the perfect crystal. A free crystal's can differ much where the crystal is anisotropic or its atoms shift under pressure, and a small one even in sign. The strain energy is roughly what the even swelling would release, and hasn't been taken off.", "known_errors": "We found no sound measurement for this sort of guest and host, so these values are unchecked. In tests, a still finer mesh moved solution and binding energies by up to 0.07 eV (6%) in eight cases, harder datasets at 600 eV by up to 0.04 eV (1%) in six, and a self-consistent density moved five solution energies by up to 0.03 eV (1%). Seventeen metals' vacancies were within 3% of a second program's. The fine mesh's own correction can be 0.6 eV (20 to 60%), so the other methods, which borrow it, aren't wholly independent. The cell's size wasn't tested. Relaxation volumes come from the coarse mesh, and were up to 12% off for five interstitials, and probably about 20% for copper's vacancy, though one doubtful test gave 50%.", "host": {"name": "Ti₂AlC", "structure": "layered MAX phase", "space_group": "P6_3/mmc (194)", "r²SCAN lattice constants, Å": [3.057, 3.057, 13.713], "r²SCAN bulk modulus, under a uniform stretch with no relaxation, GPa": 170, "supercell": "128 sites, about 12 Å or more from their images", "formation energy, eV per atom": {"r²SCAN": -0.82, "r²SCAN+rVV10": -0.82, "PBEsol": -0.76, "RPBE": -0.73}, "r²SCAN mean Bader charges, e": {"Ti": 1.42, "Al": -0.82, "C": -2.02}}, "forms": {"as an interstitial": {"solution energy, eV": {"from P₂ gas": {"static": {"r²SCAN": -1.42, "r²SCAN+rVV10": -1.66, "PBEsol": -1.66, "RPBE": -0.89}, "with zero-point energies": {"r²SCAN": -1.4, "r²SCAN+rVV10": -1.63, "PBEsol": -1.63, "RPBE": -0.86}}, "from PH₃, leaving H₂": {"static": {"r²SCAN": -0.45, "r²SCAN+rVV10": -0.68, "PBEsol": -0.59, "RPBE": -0.09}, "with zero-point energies": {"r²SCAN": -0.64, "r²SCAN+rVV10": -0.86, "PBEsol": -0.77, "RPBE": -0.26}}}, "agreement": "r²SCAN, r²SCAN+rVV10, PBEsol and RPBE put the static solution energy from P₂ gas from -1.66 to -0.89 eV, a spread of 54% of r²SCAN's value.", "log₁₀ of the solubility in this form": {"under P₂": {"100 °C": {"r²SCAN": 14.0, "r²SCAN+rVV10": 17.1, "PBEsol": 17.1, "RPBE": 6.8}, "400 °C": {"r²SCAN": 5.6, "r²SCAN+rVV10": 7.3, "PBEsol": 7.3, "RPBE": 1.6}, "800 °C": {"r²SCAN": 1.8, "r²SCAN+rVV10": 2.9, "PBEsol": 2.9, "RPBE": -0.7}}, "under PH₃ and H₂": {"100 °C": {"r²SCAN": 7.7, "r²SCAN+rVV10": 10.8, "PBEsol": 9.4, "RPBE": 2.6}, "400 °C": {"r²SCAN": 4.5, "r²SCAN+rVV10": 6.2, "PBEsol": 5.5, "RPBE": 1.7}, "800 °C": {"r²SCAN": 3.2, "r²SCAN+rVV10": 4.3, "PBEsol": 3.8, "RPBE": 1.5}}}, "r²SCAN's lowest form": {"form": "The guest lies 1.76 Å from the nearest site, which is one of Al.", "guest's nearest atoms' distances, Å": {"Al": [2.33, 2.33, 2.33], "Ti": [2.8, 2.8, 2.8, 2.8, 2.8, 2.8]}, "guest's Bader charge, e": -2.49, "guest's Bader volume, Å³": 25.5, "quanta of the guest's vibrations, meV": [25, 42, 42], "relaxation volume, Å³": 2.4, "strain energy of the fixed cell, eV": 0.0, "atoms around the guest (x y z from it, Å)": "Al 1.83 1.44 0.00; Al 0.33 -2.30 0.00; Al -2.16 0.87 0.00; Ti 1.52 -0.86 2.18; Ti -0.01 1.75 2.18; Ti -1.51 -0.89 2.18; Ti 1.52 -0.86 -2.18; Ti -0.01 1.75 -2.18; Ti -1.51 -0.89 -2.18; C 0.00 0.00 -3.38; C 0.00 0.00 3.38"}}, "at the Al vacancy": {"lone vacancy's formation energy, eV": {"r²SCAN": 3.06, "r²SCAN+rVV10": 3.17, "PBEsol": 3.02, "RPBE": 2.76}, "solution energy, with the making of the vacancy, eV": {"from P₂ gas": {"static": {"r²SCAN": -1.7, "r²SCAN+rVV10": -1.93, "PBEsol": -2.05, "RPBE": -1.3}, "with zero-point energies": {"r²SCAN": -1.69, "r²SCAN+rVV10": -1.93, "PBEsol": -2.04, "RPBE": -1.29}}, "from PH₃, leaving H₂": {"static": {"r²SCAN": -0.72, "r²SCAN+rVV10": -0.95, "PBEsol": -0.98, "RPBE": -0.49}, "with zero-point energies": {"r²SCAN": -0.93, "r²SCAN+rVV10": -1.16, "PBEsol": -1.18, "RPBE": -0.69}}}, "binding energy, eV": {"static": {"r²SCAN": 3.33, "r²SCAN+rVV10": 3.44, "PBEsol": 3.41, "RPBE": 3.16}, "with zero-point energies": {"r²SCAN": 3.36, "r²SCAN+rVV10": 3.46, "PBEsol": 3.43, "RPBE": 3.19}}, "agreement": "r²SCAN, r²SCAN+rVV10, PBEsol and RPBE put the static binding energy from 3.16 to 3.44 eV, a spread of 8% of r²SCAN's value.", "log₁₀ of the vacancies per host atom that would trap half of the guests": {"100 °C": {"r²SCAN": -46.1, "r²SCAN+rVV10": -47.6, "PBEsol": -47.2, "RPBE": -43.8}, "400 °C": {"r²SCAN": -26.0, "r²SCAN+rVV10": -26.9, "PBEsol": -26.6, "RPBE": -24.8}, "800 °C": {"r²SCAN": -16.7, "r²SCAN+rVV10": -17.2, "PBEsol": -17.1, "RPBE": -15.9}}, "in r²SCAN": {"form": "The guest is on a site of Al, 0.0 Å from its centre.", "guest's nearest atoms' distances, Å": {"Ti": [2.81, 2.81, 2.81, 2.81, 2.81, 2.81], "Al": [3.18, 3.18, 3.18, 3.18, 3.18, 3.18]}, "guest's Bader charge, e": -1.58, "guest's Bader volume, Å³": 25.9, "quanta of the guest's vibrations, meV": [16, 16, 28], "relaxation volume, Å³": -7.5, "strain energy of the fixed cell, eV": 0.02, "atoms around the guest (x y z from it, Å)": "Ti 0.00 1.76 2.19; Ti 1.53 -0.88 2.19; Ti -1.53 -0.88 2.19; Ti 0.00 1.76 -2.19; Ti 1.53 -0.88 -2.19; Ti -1.53 -0.88 -2.19; Al 1.54 -2.78 0.00; Al -1.64 2.72 0.00; Al -1.54 -2.78 0.00; Al -3.18 0.06 0.00; Al 1.64 2.72 0.00; Al 3.18 0.06 0.00"}}, "at the C vacancy": {"lone vacancy's formation energy, eV": {"r²SCAN": 3.38, "r²SCAN+rVV10": 3.4, "PBEsol": 3.17, "RPBE": 3.0}, "solution energy, with the making of the vacancy, eV": {"from P₂ gas": {"static": {"r²SCAN": 0.21, "r²SCAN+rVV10": 0.03, "PBEsol": -0.18, "RPBE": 0.42}, "with zero-point energies": {"r²SCAN": 0.27, "r²SCAN+rVV10": 0.09, "PBEsol": -0.12, "RPBE": 0.48}}, "from PH₃, leaving H₂": {"static": {"r²SCAN": 1.19, "r²SCAN+rVV10": 1.01, "PBEsol": 0.89, "RPBE": 1.22}, "with zero-point energies": {"r²SCAN": 1.03, "r²SCAN+rVV10": 0.85, "PBEsol": 0.74, "RPBE": 1.08}}}, "binding energy, eV": {"static": {"r²SCAN": 1.75, "r²SCAN+rVV10": 1.71, "PBEsol": 1.69, "RPBE": 1.68}, "with zero-point energies": {"r²SCAN": 1.72, "r²SCAN+rVV10": 1.68, "PBEsol": 1.66, "RPBE": 1.65}}, "agreement": "r²SCAN, r²SCAN+rVV10, PBEsol and RPBE put the static binding energy from 1.68 to 1.75 eV, a spread of 4% of r²SCAN's value.", "log₁₀ of the vacancies per host atom that would trap half of the guests": {"100 °C": {"r²SCAN": -23.2, "r²SCAN+rVV10": -22.7, "PBEsol": -22.4, "RPBE": -22.3}, "400 °C": {"r²SCAN": -12.7, "r²SCAN+rVV10": -12.5, "PBEsol": -12.3, "RPBE": -12.3}, "800 °C": {"r²SCAN": -7.9, "r²SCAN+rVV10": -7.7, "PBEsol": -7.6, "RPBE": -7.6}}, "in r²SCAN": {"form": "The guest is on a site of C, 0.0 Å from its centre.", "guest's nearest atoms' distances, Å": {"Ti": [2.28, 2.28, 2.28, 2.28, 2.28, 2.28]}, "guest's Bader charge, e": -1.66, "guest's Bader volume, Å³": 18.3, "quanta of the guest's vibrations, meV": [49, 60, 60], "relaxation volume, Å³": 8.6, "strain energy of the fixed cell, eV": 0.02, "atoms around the guest (x y z from it, Å)": "Ti 0.00 -1.92 -1.23; Ti -1.66 0.96 -1.23; Ti 1.66 0.96 -1.23; Ti -1.66 -0.96 1.23; Ti 1.66 -0.96 1.23; Ti 0.00 1.92 1.23; C 1.54 -2.67 0.00; C -1.54 2.67 0.00; C -1.54 -2.67 0.00; C -3.08 0.00 0.00; C 1.54 2.67 0.00; C 3.08 0.00 0.00"}}, "at the Ti vacancy": {"lone vacancy's formation energy, eV": {"r²SCAN": 4.54, "r²SCAN+rVV10": 4.66, "PBEsol": 4.5, "RPBE": 4.2}, "solution energy, with the making of the vacancy, eV": {"from P₂ gas": {"static": {"r²SCAN": 0.29, "r²SCAN+rVV10": 0.09, "PBEsol": -0.06, "RPBE": 0.61}, "with zero-point energies": {"r²SCAN": 0.29, "r²SCAN+rVV10": 0.09, "PBEsol": -0.05, "RPBE": 0.61}}, "from PH₃, leaving H₂": {"static": {"r²SCAN": 1.26, "r²SCAN+rVV10": 1.06, "PBEsol": 1.02, "RPBE": 1.41}, "with zero-point energies": {"r²SCAN": 1.05, "r²SCAN+rVV10": 0.85, "PBEsol": 0.81, "RPBE": 1.21}}}, "binding energy, eV": {"static": {"r²SCAN": 2.82, "r²SCAN+rVV10": 2.92, "PBEsol": 2.9, "RPBE": 2.7}, "with zero-point energies": {"r²SCAN": 2.85, "r²SCAN+rVV10": 2.95, "PBEsol": 2.92, "RPBE": 2.73}}, "agreement": "r²SCAN, r²SCAN+rVV10, PBEsol and RPBE put the static binding energy from 2.70 to 2.92 eV, a spread of 8% of r²SCAN's value.", "log₁₀ of the vacancies per host atom that would trap half of the guests": {"100 °C": {"r²SCAN": -39.4, "r²SCAN+rVV10": -40.7, "PBEsol": -40.4, "RPBE": -37.8}, "400 °C": {"r²SCAN": -22.3, "r²SCAN+rVV10": -23.1, "PBEsol": -22.9, "RPBE": -21.4}, "800 °C": {"r²SCAN": -14.5, "r²SCAN+rVV10": -14.9, "PBEsol": -14.8, "RPBE": -13.9}}, "the lone vacancy, in r²SCAN": "Its lowest form found isn't the plain one. Site with no atom of its own within 0.7 Å: Al (2.9 Å from the emptied site). An atom of Al (0.1 Å from the emptied site) stands on a site of Ti.", "in r²SCAN": {"form": "The guest is on a site of Al, 0.31 Å from its centre. An atom of Al (3.2 Å from the guest) stands on a site of Ti.", "guest's nearest atoms' distances, Å": {"Ti": [2.68, 2.68, 2.79, 2.79, 2.96], "Al": [2.93, 2.93, 3.21, 3.21, 3.23, 3.41, 3.41]}, "guest's Bader charge, e": -1.59, "guest's Bader volume, Å³": 26.2, "quanta of the guest's vibrations, meV": [10, 19, 30], "relaxation volume, Å³": -7.4, "strain energy of the fixed cell, eV": 0.02, "atoms around the guest (x y z from it, Å)": "Ti 0.24 1.62 -2.12; Ti -1.28 -1.02 -2.12; Ti 0.26 1.60 2.27; Ti -1.26 -1.03 2.27; Al -1.38 2.58 0.08; Al -2.92 -0.09 0.08; Ti 1.77 -1.02 -2.14; Al -1.28 -2.95 0.08; Al 1.91 2.58 0.08; Al 1.87 -1.08 2.40; Al 1.81 -2.89 0.09; Al 3.41 -0.12 0.09"}}}, "run_times": ["a perfect crystal, relaxed in r²SCAN in VASP, 5 runs (1 to 8 atoms): 50 to 968 s each on 32 vCPUs (AMD EPYC).", "a perfect crystal, relaxed in PBEsol in VASP, 4 runs (1 to 8 atoms): 27 to 442 s each on 32 vCPUs (AMD EPYC).", "a perfect crystal, relaxed in RPBE in VASP, 4 runs (1 to 8 atoms): 27 to 431 s each on 32 vCPUs (AMD EPYC, Intel Xeon).", "a perfect crystal, relaxed in r²SCAN+rVV10 in VASP, 4 runs (1 to 8 atoms): 52 to 837 s each on 32 vCPUs (AMD EPYC).", "a reference gas, relaxed in r²SCAN in VASP, with its vibrations, 3 runs (2 to 4 atoms): 186 to 377 s each on 16 vCPUs (AMD EPYC).", "a reference gas, relaxed in PBEsol in VASP, with its vibrations, 3 runs (2 to 4 atoms): 65 to 195 s each on 16 vCPUs (AMD EPYC, Intel Xeon).", "a reference gas, relaxed in RPBE in VASP, with its vibrations, 3 runs (2 to 4 atoms): 90 to 153 s each on 16 vCPUs (AMD EPYC).", "a reference gas, relaxed in r²SCAN+rVV10 in VASP, with its vibrations, 3 runs (2 to 4 atoms): 446 to 859 s each on 16 vCPUs (AMD EPYC).", "single points in r²SCAN and r²SCAN+rVV10 in VASP, with Bader charges by critic2, and r²SCAN's levels on the fine mesh, 12 runs (127 to 129 atoms): 1,957 to 5,457 s each on 32 vCPUs (AMD EPYC, Intel Xeon).", "a PBEsol single point in VASP, on the coarse mesh, 12 runs (127 to 129 atoms): 706 to 1,266 s each on 16 vCPUs (AMD EPYC, Intel Xeon).", "a RPBE single point in VASP, on the coarse mesh, 12 runs (127 to 129 atoms): 771 to 1,097 s each on 16 vCPUs (AMD EPYC, Intel Xeon).", "a search for forms and paths with the learned potential PET-OMat-S 1.0, which only proposes structures (129 atoms): 1,447 s on 8 vCPUs (AMD EPYC).", "a search for forms and paths with the learned potential PET-MAD-S 1.6, which only proposes structures (129 atoms): 1,104 s on 8 vCPUs (AMD EPYC).", "the choice of the next runs, with any further paths from the learned potential PET-OMat-S 1.0, 9 runs: 4 to 544 s each on 4 vCPUs (AMD EPYC, Intel Xeon).", "a r²SCAN single point in VASP, to screen a proposed structure, 50 runs (127 to 129 atoms): 538 to 2,137 s each on 16 vCPUs (AMD EPYC, Intel Xeon).", "a r²SCAN relaxation in VASP, with the guest's force constants, 6 runs (128 to 129 atoms): 1,702 to 5,547 s each on 32 vCPUs (AMD EPYC, Intel Xeon).", "a r²SCAN search for a saddle in VASP, with the guest's force constants and a descent to its ends, 7 runs (129 atoms): 2,501 to 12,710 s each on 32 vCPUs (AMD EPYC, Intel Xeon).", "a r²SCAN search for a saddle in VASP, from an elastic band, with the guest's force constants and a descent to its ends (129 atoms): 4,776 s on 32 vCPUs (Intel Xeon).", "PBEsol single points in VASP, with and without spin, 5 runs (128 to 129 atoms): 1,640 to 2,180 s each on 16 vCPUs (AMD EPYC, Intel Xeon).", "a search for single sites' forms with the learned potential PET-MAD-S 1.6, which only proposes structures, 3 runs (127 atoms): 262 to 578 s each on 4 vCPUs (AMD EPYC).", "a search for single sites' forms with the learned potential PET-OMat-S 1.0, which only proposes structures, 6 runs (127 atoms): 17 to 530 s each on 4 vCPUs (AMD EPYC, Intel Xeon).", "a r²SCAN relaxation in VASP, 3 runs (127 atoms): 883 to 1,809 s each on 32 vCPUs (AMD EPYC).", "a search for the guest's forms at a vacancy with the learned potential PET-OMat-S 1.0, which only proposes structures, 6 runs (128 atoms): 223 to 322 s each on 8 vCPUs (AMD EPYC).", "a search for the guest's forms at a vacancy with the learned potential PET-MAD-S 1.6, which only proposes structures, 3 runs (128 atoms): 226 to 388 s each on 8 vCPUs (AMD EPYC)."]}